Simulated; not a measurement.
{"series": "Local modes of B_Si–S_O in α-quartz SiO₂, by charge", "what_changes": "the charge", "about": "These values are gathered from the members' own records, and the series may have further members that aren't given here. A pair of members is compared in the methods that have both. The methods disagree on it if two put it in opposite orders, each by more than any stated margin, and it's otherwise too close to tell if one is within that margin. Signs are counted likewise. A percentage is null where the mean size is within the margin. Agreement between methods doesn't show that they're right.", "quantities": [{"quantity": "the harmonic wavenumber of the highest local vibrational mode of the defect's light atoms and their neighbours, in cm⁻¹", "methods_and_checks": ["Plane-wave PAW DFT in VASP, by finite displacements, in cells of 64 to 224 sites. Each method relaxes the defect itself, on one fixed lattice. A mode counts as local only outside the host's phonon bands, so a defect with none may still vibrate faster than one whose mode lies in a gap between them. Another method's value is for the mode that is highest in r²SCAN, though it may not be that method's own highest. It's r²SCAN's value times their ratio, which may be from a smaller cell or fewer k-points. A small v is a vacancy. For modes of heavier atoms, r²SCAN passed a check against 45 measured lines in semiconductors, with none in an oxide. It found no mode for one. Its harmonic values of the rest were 2.0% off on average and 9% at worst, and its changes between defects in one host were 8% off, with the right sign in 269 of the 270 that were over 3%. HSE06 was about 2% off, and PBEsol and RPBE 3 to 4% too low."], "members": [{"member": "-1", "note": "In r²SCAN it lies in the gap between the host's phonon bands, from 861 to 1062 cm⁻¹. The light atom with the largest share is B (48%), which is nearest to O at 1.44 Å and O at 1.44 Å.", "r²SCAN": 931.0, "HSE06": 941.0, "PBEsol": 914.0, "RPBE": 905.0}, {"member": "0", "note": "In r²SCAN it lies 8% above the host's phonon bands. The light atom with the largest share is B (45%), which is nearest to O at 1.37 Å and O at 1.38 Å.", "r²SCAN": 1327.0, "HSE06": 1354.0}, {"member": "+2", "note": "In r²SCAN it lies 21% above the host's phonon bands. The light atom with the largest share is B (64%), which is nearest to O at 1.33 Å and O at 1.34 Å.", "r²SCAN": 1486.0, "HSE06": 1500.0, "PBEsol": 1463.0, "RPBE": 1445.0}], "agreement": {"margin": 10.0, "all methods": {"on_each_member's_sign": {"agree": 3, "disagree": 0}, "on_each_pair's_order": {"agree": 3, "disagree": 0}}, "HSE06 against r²SCAN": {"on_each_member's_sign": {"agree": 3, "disagree": 0}, "on_each_pair's_order": {"agree": 3, "disagree": 0}, "mean_difference": 17.0, "mean_absolute_difference_as_percent_of_the_mean_size": 1.4, "mean_absolute_difference_in_changes_between_members_as_percent_of_their_mean_size": 3.1}, "PBEsol against r²SCAN": {"on_each_member's_sign": {"agree": 2, "disagree": 0}, "on_each_pair's_order": {"agree": 1, "disagree": 0}, "mean_difference": -20.0, "mean_absolute_difference_as_percent_of_the_mean_size": 1.7, "mean_absolute_difference_in_changes_between_members_as_percent_of_their_mean_size": 1.1}, "RPBE against r²SCAN": {"on_each_member's_sign": {"agree": 2, "disagree": 0}, "on_each_pair's_order": {"agree": 1, "disagree": 0}, "mean_difference": -33.5, "mean_absolute_difference_as_percent_of_the_mean_size": 2.8, "mean_absolute_difference_in_changes_between_members_as_percent_of_their_mean_size": 2.7}}}]}